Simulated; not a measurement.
{"series": "Reactions with HI in the gas: addition, by its H–I, at a precursor's (CH3)3CN", "what_changes": "the precursor, which may be a fragment of one or the product of its earlier exchanges, and may never have been made", "about": "These values are gathered from the members' own records, and the series may have further members that aren't given here. A pair of members is compared in the methods that have both. The methods disagree on it if two put it in opposite orders, each by more than any stated margin, and it's otherwise too close to tell if one is within that margin. Signs are counted likewise. A percentage is null where the mean size is within the margin. Agreement between methods doesn't show that they're right.", "quantities": [{"quantity": "the reaction's enthalpy at 298 K, in kJ/mol", "methods_and_checks": ["Single points in def2-TZVPD in PySCF, on ωB97X-D3(BJ) structures (or in a few cases ωB97X-V's) that the learned potential OrbMol-v2 proposed, with harmonic thermal terms. Each is one reaction of free molecules in the gas, which was listed by rule, and the pair may react faster in another way. Against measurements on small molecules, ωB97M-V missed three of our five marks. Its reaction enthalpies are off by 7 kJ/mol on average (8%) in 27 cases with no transition metal, which passed, and by 20 (24%) in 14 with one, which missed. Its 16 rates of abstraction are off threefold on average, which passed. Its 12 other rates are off twentyfold, and their changes between like cases by 106%, which missed. The worst are its only two of transition metals: Ti(NMe2)4 with NH3 is ten million times too slow, for no known reason, and Fe(CO)4 with H2, which changes spin, 20,000 times too fast. Its 20 activation energies are off by 7 kJ/mol (42%), which missed. In that order CCSD(T), which lacks that Ti case, is off by 6%, 16%, elevenfold, eightfold and 21%. Four more cases have no calculated rate. Nearly all the rates are of silanes and germanes, and none is of Mo, W, Ru, Rh or Ir, nor of an exchange between centres, a silylation, an addition to an oxo or a transfer of O."], "members": [{"member": "Mo((CH3)3CN)2(N(CH3)2)2 + HI → Mo((CH3)3CNH)((CH3)3CN)(N(CH3)2)2I", "ωB97M-V": -92.9, "PW6B95-D3(BJ)": -99.5, "PBE0-D3(BJ)": -99.8, "r²SCAN-D4": -95.2}, {"member": "Mo((CH3)3CN)2Cl2 + HI → Mo((CH3)3CNH)((CH3)3CN)Cl2I", "note": "Its own record has doubts.", "ωB97M-V": -77.5, "PW6B95-D3(BJ)": -83.8, "PBE0-D3(BJ)": -85.0, "r²SCAN-D4": -76.6}, {"member": "Nb((CH3)3CN)(N(CH3)2)3 + HI → Nb((CH3)3CNH)(N(CH3)2)3I", "note": "Its own record has doubts.", "ωB97M-V": -124.6, "PW6B95-D3(BJ)": -125.8, "PBE0-D3(BJ)": -131.5, "r²SCAN-D4": -130.6}, {"member": "Ta((CH3)3CN)(N(CH3)2)3 + HI → Ta((CH3)3CNH)(N(CH3)2)3I", "note": "Its own record has doubts.", "ωB97M-V": -145.3, "PW6B95-D3(BJ)": -143.9, "PBE0-D3(BJ)": -148.4, "r²SCAN-D4": -145.2}, {"member": "W((CH3)3CN)2(N(CH3)2)2 + HI → W((CH3)3CNH)((CH3)3CN)(N(CH3)2)2I", "note": "Its own record has doubts.", "ωB97M-V": -100.2, "PW6B95-D3(BJ)": -105.0, "PBE0-D3(BJ)": -106.1, "r²SCAN-D4": -100.8}], "agreement": {"margin": 4.0, "all methods": {"on_each_member's_sign": {"agree": 5, "disagree": 0}, "on_each_pair's_order": {"agree": 10, "disagree": 0}}, "PW6B95-D3(BJ) against ωB97M-V": {"on_each_member's_sign": {"agree": 5, "disagree": 0}, "on_each_pair's_order": {"agree": 10, "disagree": 0}, "mean_difference": -3.5, "mean_absolute_difference_as_percent_of_the_mean_size": 3.8, "mean_absolute_difference_in_changes_between_members_as_percent_of_their_mean_size": 12.6}, "PBE0-D3(BJ) against ωB97M-V": {"on_each_member's_sign": {"agree": 5, "disagree": 0}, "on_each_pair's_order": {"agree": 10, "disagree": 0}, "mean_difference": -6.06, "mean_absolute_difference_as_percent_of_the_mean_size": 5.6, "mean_absolute_difference_in_changes_between_members_as_percent_of_their_mean_size": 5.9}, "r²SCAN-D4 against ωB97M-V": {"on_each_member's_sign": {"agree": 5, "disagree": 0}, "on_each_pair's_order": {"agree": 10, "disagree": 0}, "mean_difference": -1.58, "mean_absolute_difference_as_percent_of_the_mean_size": 1.8, "mean_absolute_difference_in_changes_between_members_as_percent_of_their_mean_size": 9.7}}}]}